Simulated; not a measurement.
{"formula": "P2TeO7", "space_group": "P-1", "property": "orbital make-up of the electronic states", "method": {"name": "r²SCAN, with Löwdin's projections of the states", "program": "our DFT code", "known_error": "In our tests on 61 crystals, our DFT code and VASP agreed within 0.05 eV on a centre and 1 point on a share nine times in ten, but another choice of orbitals often changes a share by 10 to 60% of itself, and typically moves a centre by 0.1 eV, or by 0.3 for an early metal's d and 0.7 for a metal's p."}, "notes": ["Our DFT code projects the states on free atoms' orbitals, made orthogonal by Löwdin's method, and our own script averages over energy, so counts and shares are approximate.", "A shell's centre is the mean energy of the middle 80% of its filled states, over all its element's atoms, and its marks are the means around their 10% and 90% points. Its count includes its share of the bonds, so a formally empty shell has one too.", "What a shell has below the lowest energy that is counted, as in the 2s bands of N, O and F, is left out, so its count can be short.", "Energies are from the valence-band top, and states are counted down to −12 eV, or −17 for Te 5s. A shell may have gaps between its marks, so its centre is a mean and needn't be a level. Weight in a distant band can pull a mark far out, and the centre too.", "The shares of the highest filled and the lowest empty state are means over any states that are degenerate with them. Those within 0.3 eV can differ, since a flatter band nearby can outweigh that state.", "The rest of the states lies in shells that aren't named, such as most elements' outer s, or in no orbital, as between the atoms.", "These states are calculated without spin–orbit coupling, which would split Te 5p.", "The remaining notes are on the crystal's structure and ground state.", "The gap in r²SCAN is typically 20 to 30% too narrow, by our tests.", "With spin–orbit coupling a gap in r²SCAN is usually too narrow, so it needn't be nearer the real one than the gap without."], "caution": "The crystal's structure or ground state is in some doubt; see the notes after the results.", "structure": {"cell": {"a": 4.981, "b": 6.706, "c": 8.3, "alpha": 79.11, "beta": 90.04, "gamma": 94.66}, "sites": [["P", "2i", 0.2577, 0.1721, 0.1196], ["P", "2i", 0.1944, 0.4915, 0.2999], ["Te", "2i", 0.2673, 0.1612, 0.7282], ["O", "2i", 0.0906, 0.3243, 0.4332], ["O", "2i", 0.04, 0.8917, 0.8764], ["O", "2i", -0.0105, 0.6368, 0.2163], ["O", "2i", 0.2996, 0.3997, 0.147], ["O", "2i", 0.3922, 0.1876, 0.9486], ["O", "2i", 0.412, 1.038, 0.2496], ["O", "2i", 0.4466, 0.6158, 0.3477]], "relaxed_in": "r²SCAN", "starting_structure": "a guess, made by putting other elements into another crystal's structure, and relaxing or resizing it with learned potentials"}, "values": {"filled_shells": {"P 3p": {"electrons_per_atom": 1.1, "centre_eV": -5.73, "lower_mark_eV": -9.2, "upper_mark_eV": -2.4}, "Te 5s": {"electrons_per_atom": 1.6, "centre_eV": -8.39, "lower_mark_eV": -12.5, "upper_mark_eV": -0.5}, "Te 5p": {"electrons_per_atom": 1.7, "centre_eV": -5.88, "lower_mark_eV": -8.6, "upper_mark_eV": -1.3}, "O 2p": {"electrons_per_atom": 4.9, "centre_eV": -3.27, "lower_mark_eV": -7.6, "upper_mark_eV": -0.9}}, "shares_within_0.3_eV_of_the_valence_band_top_percent": {"O 2p": 81, "Te 5s": 10, "Te 5p": 5, "P 3p": 1, "the rest": 3}, "shares_within_0.3_eV_of_the_conduction_band_bottom_percent": {"Te 5p": 54, "O 2p": 15, "P 3p": 6, "Te 5s": 4, "the rest": 21}, "shares_of_the_highest_filled_state_percent": {"O 2p": 82, "Te 5s": 10, "Te 5p": 5, "the rest": 3}, "shares_of_the_lowest_empty_state_percent": {"Te 5p": 53, "O 2p": 14, "P 3p": 7, "Te 5s": 5, "the rest": 21}}, "ground_state": {"method": "r²SCAN", "program": "our DFT code", "energy_above_hull_meV_per_atom": 0, "magnetic_order": "none"}, "notes_on_the_results": {"notes": ["The remaining notes are on the crystal's structure and ground state.", "The crystal's relaxation moved far from the starting structure."]}, "run_times": {"this_property": ["Our DFT code, r²SCAN single point with density of states (20 atoms, 60 k-points, 693-point k-mesh for the density of states): 41 s on 16 vCPUs (AMD EPYC)."]}}